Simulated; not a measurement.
{"film": "amorphous InGaZnO₄", "defect": "two H in an oxygen vacancy", "series": "Pairs of H in oxygen vacancies in amorphous InGaZnO₄, from site to site", "method": "Plane-wave PAW DFT in our DFT code, at the one k-point (¼, ¼, ¼) and at the film's own fixed lattice. r²SCAN found the structures, with the middle of a smooth cutoff at 330 eV in the searches and then at 540 eV. HSE06, DD-PBE0 and HISS are single points at those structures, at 510 eV. DD-PBE0 has 1/ε∞ = 0.276 of exact exchange, by the film's calculated ε∞, and HISS is a double range-separated hybrid. An even number of electrons was relaxed without spin, and then tested for a lower magnetic state in r²SCAN, but in the hybrids only at saddles with a narrow gap. \"HSE06, relaxed\" is no single point, but has each structure converged again in HSE06. At each charge DFT relaxed starting structures about the site, and for a full shell that stayed there a learned potential proposed more. The lowest form at the site was taken, which needn't be the lowest in the cell. Where hops were searched, it then settled, step by step, into any lower minimum that it reaches with its electrons kept, either over less than 0.2 eV or, if that minimum is no hop away, by a way no higher than its lowest hop. Values are for the settled form unless they say otherwise. At charge 0 only forms with both H on metals were searched, and others may lie lower. At +2, which was searched less widely, the pair is H₂, or one H on metal with a hydroxyl near it. A hop moves an O or H by over 1.5 Å to another site, or changes what an H is bonded to. It keeps any trapped electrons at every minimum and saddle on its way, and in r²SCAN has a barrier back of at least 0.15 eV. Its barrier is r²SCAN's highest saddle over the start, with no zero-point energy or correction for images. Where it has several, those within 0.1 eV of that one were tested too, and some lower ones, as where its prefactor is large. Its rate adds the waiting time over any of them that lengthens the wait by a quarter or more in some method. An untested one may still be the slowest. A rate is along that one way, and counts no time in any minimum but the start. A hop's end may fall further. A single hop may be undone, so these aren't the activation energies of diffusion. Climbing-image nudged elastic bands (NEBs) ran towards the likeliest neighbouring minima. A saddle was sought at each hump, and any that converged was relaxed down both sides, until saddles, or NEBs with no hump, joined the two ends, or a few rounds had run. The lowest hops found are given, with each sort of end in turn. Rates are from harmonic transition-state theory with quantum modes and no thermal expansion, times Skodje and Truhlar's tunnelling factor for a parabolic barrier. A prefactor is one saddle's rate divided by exp(−barrier/kT), so it includes the zero-point energy, which the barrier leaves out. Every method's rate has r²SCAN's prefactor, in which any other mode within 15 cm⁻¹ of zero counts as 15. The modes are the whole cell's, at the lower cutoff. Structures and charges are r²SCAN's. In, Ga and Zn count as bonded to O within 2.65, 2.35 and 2.5 Å, and to H within 2.45, 2.2 and 2.25. A bond to O is broken or made if it passes that by 0.15 Å on both sides. Coordinates are in Å from the O, the vacant site, the H or the middle of two H.", "film's_making": "The film is modelled by 8 cubic, periodic and stoichiometric cells of 168 atoms, with no surface and no hydrogen of their own. A learned potential cooled each from a melt, at 10 K/ps from 1,900 to 700 K, at no pressure. r²SCAN relaxed the cells to zero pressure, though a cube keeps a shear stress of about 1 GPa, and aged them: it put a vacancy (neutral, and +2) or a proton at each O, or a hydride beside each metal atom, relaxed, undid that and relaxed again, and kept any form that was over 0.04 eV lower with no O–O or metal–metal bond. A wider search can still find lower ones. A sputtered or ALD film isn't made so, and its structure may differ.", "known_errors": "At 34 sites r²SCAN's search was repeated with twice the effort and another seed. Of their 50 lowest barriers, 37 stayed within 0.05 eV. The rest moved by a median of 24%, and three several-fold, mostly as the defect began in another form. At the full cutoff and with opposite finite differences, 12 hops' r²SCAN prefactors moved by 0.08 of a decade (root mean square; 20%), but the harmonic approximation itself wasn't tested. Converged again in cells eight times as large, in r²SCAN at the lower cutoff, 61 barriers moved by 0.10 eV (root mean square; 12% of their mean), and most where the defect rearranges the film widely. Nine more had saddles whose filled level lay over r²SCAN's conduction edge or within 0.3 eV of it, and at least four of those ionised. Even with their electrons kept at the defect, the nine fell by 25% on average (17% in HSE06 at those structures), and two by over 75%. At the same structures, 31 r²SCAN barriers differed in VASP by 0.05 eV (root mean square; 6%). Against the RPA at the same structures, 36 barriers of defects with H were on average 12% lower in r²SCAN, and 7 to 8% in HSE06 and DD-PBE0, while HISS's scattered by 12%. For 24 of bare vacancies, the root mean square difference was 5% in HSE06 and DD-PBE0, 10% in r²SCAN and 14% in HISS.", "lab_check": "We found no measured barrier or rate that is known to be this defect's, so these values are unchecked. Models of films' anneals and transistors' drift that were built on like calculations have missed their tests against measurements.", "cell": {"atoms": "In24 Ga24 Zn24 O96", "side_Å": 12.93, "film's_density_g/cm³": 5.84}, "site": "cell 2, site 148 (In2GaZn), an O that was chosen at random, apart from its cell's others, but its defect then led to a lower form of the cell, in which it needn't be a typical one", "charges": [{"charge": "0", "start": {"vacant_O_site_in_the_perfect_film": {"its_metals_(and_how_many_O_each_has)": "Ga at 1.90 Å (5 O), In at 2.17 Å (6 O), Zn at 2.22 Å (5 O), In at 2.23 Å (6 O)", "Bader_charge_e": -1.31, "electron's_potential_energy_over_the_mean_at_O_eV": 0.41}, "hydrogen_is": "two H on metals", "hydrogen": [{"nearest_O_Å": 2.583, "its_metals": "Zn at 1.71 Å (4 O), Zn at 1.80 Å (4 O)", "other_H_Å": 3.016, "Bader_charge_e": -0.47}, {"nearest_O_Å": 2.486, "its_metals": "Ga at 1.67 Å (4 O), In at 2.03 Å (5 O)", "other_H_Å": 3.016, "Bader_charge_e": -0.48}]}, "search": "31 relaxations at neighbouring places, 19 NEBs and 23 saddles", "ionising": "It can give electrons to the conduction band, as it becomes one H on metal and a hydroxyl. In r²SCAN the lowest such way found has its top 1.71 eV over the start. That is only an upper bound, and has no rate, since the band lies well over its true edge at this k-point.", "hops": [{"hop": "H moves among the metals", "saddles_on_the_way": 1, "H_moves_Å": [2.06, 0.09], "film's_change": {"furthest_move": "O by 0.67 Å", "move_over_0.5_Å": "1 O and 1 Zn", "bonds_broken": "1 In–O"}, "saddle": {"its_unstable_mode_moves_most": "H", "hydrogen": [{"nearest_O_Å": 2.544, "its_metals": "Zn at 1.91 Å (4 O), In at 2.22 Å (4 O)", "other_H_Å": 4.156, "Bader_charge_e": -0.48}, {"nearest_O_Å": 2.481, "its_metals": "Ga at 1.68 Å (4 O), In at 2.06 Å (5 O)", "other_H_Å": 4.156, "Bader_charge_e": -0.49}], "atoms_within_3.5_Å_of_the_moving_H_xyz": "H 0.00 0.00 0.00; Zn -0.92 -1.50 0.74; In 0.43 2.11 0.55; O -1.40 -0.18 2.12; O 1.99 1.80 -0.79; Ga 1.44 0.79 -2.33; O -0.39 1.64 -2.49; O 0.47 -0.74 -2.88; O -1.63 2.67 0.57; Zn -0.12 -2.47 -2.03; Ga -1.44 0.05 -2.90; O -2.77 -1.77 0.21; O 1.05 1.84 2.53; O -0.41 -3.32 -0.41; Zn -2.01 2.43 -1.29", "imaginary_wavenumber_cm⁻¹": 185}, "end": {"hydrogen_is": "two H on metals", "hydrogen": [{"nearest_O_Å": 2.561, "its_metals": "In at 1.80 Å (4 O)", "other_H_Å": 4.715, "Bader_charge_e": -0.41}, {"nearest_O_Å": 2.483, "its_metals": "Ga at 1.69 Å (4 O), In at 2.07 Å (5 O)", "other_H_Å": 4.715, "Bader_charge_e": -0.49}]}, "end_over_the_start_eV": {"r²SCAN": 0.27, "HSE06": 0.23, "DD-PBE0": 0.21, "HISS": 0.17, "HSE06, relaxed": 0.25}, "barrier_eV": {"r²SCAN": 0.51, "HSE06": 0.5, "DD-PBE0": 0.5, "HISS": 0.5, "HSE06, relaxed": 0.52}, "barrier's_range_across_methods": {"eV": 0.02, "percent_of_their_mean": 4}, "zero-point_change_eV": -0.07, "rates": {"100 °C": {"prefactor_THz": 99.0, "log10_of_the_rate_per_second": {"r²SCAN": 7.1, "HSE06": 7.2, "DD-PBE0": 7.3, "HISS": 7.3, "HSE06, relaxed": 7.0}, "range_in_decades": 0.3, "H's_rate_over_D's": 1.8}, "250 °C": {"prefactor_THz": 66.0, "log10_of_the_rate_per_second": {"r²SCAN": 8.9, "HSE06": 9.0, "DD-PBE0": 9.0, "HISS": 9.0, "HSE06, relaxed": 8.8}, "range_in_decades": 0.2, "H's_rate_over_D's": 1.4}, "400 °C": {"prefactor_THz": 54.0, "log10_of_the_rate_per_second": {"r²SCAN": 9.9, "HSE06": 10.0, "DD-PBE0": 10.0, "HISS": 10.0, "HSE06, relaxed": 9.9}, "range_in_decades": 0.2, "H's_rate_over_D's": 1.3}}}, {"hop": "from two H on metals to H₂", "saddles_on_the_way": 1, "H_moves_Å": [1.33, 2.68], "film's_change": {"furthest_move": "Zn by 0.47 Å", "bonds_broken": "1 Zn–O", "bonds_made": "1 Zn–O"}, "saddle": {"its_unstable_mode_moves_most": "H", "hydrogen": [{"nearest_O_Å": 2.477, "its_metals": "Zn at 1.89 Å (4 O), In at 2.26 Å (5 O)", "other_H_Å": 1.053, "Bader_charge_e": -0.34}, {"nearest_O_Å": 2.568, "its_metals": "Ga at 1.84 Å (4 O), In at 2.27 Å (5 O)", "other_H_Å": 1.053, "Bader_charge_e": -0.14}], "atoms_within_3.5_Å_of_the_moving_H_xyz": "H 0.00 0.00 0.00; H -0.83 0.35 0.54; Ga 1.52 0.65 -0.81; In 0.35 -1.74 -1.42; Zn -2.36 0.13 -0.56; O 2.10 1.12 0.96; In -1.16 -1.46 1.86; O -1.61 -1.06 -1.97; O -0.13 -2.74 0.46; O 0.82 0.11 -2.68; O 0.94 2.47 -1.02; O -1.85 1.85 -1.60; O 0.20 -0.50 3.08; O -2.96 -0.85 0.96; Zn -1.02 0.60 -3.01; Zn 1.37 0.99 2.91", "imaginary_wavenumber_cm⁻¹": 934}, "end": {"hydrogen_is": "H₂", "hydrogen": [{"nearest_O_Å": 2.409, "other_H_Å": 0.748, "Bader_charge_e": 0.05}, {"nearest_O_Å": 2.683, "other_H_Å": 0.748, "Bader_charge_e": -0.08}], "trapped_electrons": {"of_the_highest_filled_level": "Ga with 4 O has 17% (and gains 0.49 e), In with 5 O has 15% (and gains 0.46 e)", "closest_of_those_metals": "Ga–In at 2.66 Å, against 2.95 in the perfect film"}}, "end_over_the_start_eV": {"r²SCAN": 0.21, "HSE06": 0.23, "DD-PBE0": 0.28, "HISS": 0.41, "HSE06, relaxed": 0.2}, "barrier_eV": {"r²SCAN": 1.24, "HSE06": 1.29, "DD-PBE0": 1.33, "HISS": 1.46, "HSE06, relaxed": 1.27}, "barrier's_range_across_methods": {"eV": 0.21, "percent_of_their_mean": 16}, "zero-point_change_eV": -0.1, "rates": {"100 °C": {"prefactor_THz": 390.0, "log10_of_the_rate_per_second": {"HSE06": -2.8, "DD-PBE0": -3.3, "HISS": -5.1, "HSE06, relaxed": -2.6}, "range_in_decades": 2.5, "H's_rate_over_D's": 3.0}, "250 °C": {"prefactor_THz": 160.0, "log10_of_the_rate_per_second": {"HSE06": 1.8, "DD-PBE0": 1.4, "HISS": 0.2, "HSE06, relaxed": 2.0}, "range_in_decades": 1.8, "H's_rate_over_D's": 2.1}, "400 °C": {"prefactor_THz": 110.0, "log10_of_the_rate_per_second": {"HSE06": 4.4, "DD-PBE0": 4.1, "HISS": 3.1, "HSE06, relaxed": 4.5}, "range_in_decades": 1.4, "H's_rate_over_D's": 1.8}}, "notes": ["At the saddle, in r²SCAN, the highest filled level lies over the conduction edge or within 0.3 eV of it, so in a larger cell the band may take its electrons.", "At the end, in r²SCAN, the highest filled level lies over the conduction edge or within 0.3 eV of it, so in a larger cell the band may take its electrons."]}, {"hop": "H moves among the metals", "saddles_on_the_way": 1, "H_moves_Å": [0.08, 2.33], "film's_change": {"furthest_move": "O by 1.74 Å", "move_over_0.5_Å": "2 O and 1 Zn", "bonds_broken": "2 Zn–O", "bonds_made": "1 Zn–O"}, "saddle": {"its_unstable_mode_moves_most": "O", "hydrogen": [{"nearest_O_Å": 2.596, "its_metals": "Zn at 1.72 Å (4 O), Zn at 1.76 Å (4 O)", "other_H_Å": 2.586, "Bader_charge_e": -0.47}, {"nearest_O_Å": 2.445, "its_metals": "Zn at 1.80 Å (4 O), In at 1.94 Å (5 O)", "other_H_Å": 2.586, "Bader_charge_e": -0.46}], "moving_O's_metals": "Ga at 1.95 Å (5 O), Zn at 2.02 Å (5 O), In at 2.10 Å (5 O), Zn at 2.41 Å (4 O)", "atoms_within_3.5_Å_of_the_moving_O_xyz": "O 0.00 0.00 0.00; Ga -1.24 0.81 1.27; Zn 1.28 -1.50 0.44; In -1.29 -0.14 -1.65; Zn 0.93 2.06 -0.81; H -0.24 1.44 -2.04; O 2.37 -0.11 1.29; O -2.57 0.95 -0.13; O -0.59 -0.28 2.68; O -0.94 2.61 1.59; O -0.35 -3.27 0.59; In 1.42 -0.24 3.10; O -2.37 -2.09 -1.41; O -0.34 -1.44 -3.16", "imaginary_wavenumber_cm⁻¹": 109}, "end": {"hydrogen_is": "two H on metals", "hydrogen": [{"nearest_O_Å": 2.589, "its_metals": "Zn at 1.73 Å (4 O), Zn at 1.75 Å (4 O)", "other_H_Å": 2.811, "Bader_charge_e": -0.46}, {"nearest_O_Å": 2.594, "its_metals": "Zn at 1.62 Å (3 O), In at 2.02 Å (5 O)", "other_H_Å": 2.811, "Bader_charge_e": -0.43}]}, "end_over_the_start_eV": {"r²SCAN": 1.24, "HSE06": 1.31, "DD-PBE0": 1.32, "HISS": 1.41}, "barrier_eV": {"r²SCAN": 1.48, "HSE06": 1.52, "DD-PBE0": 1.55, "HISS": 1.7, "HSE06, relaxed": 1.53}, "barrier's_range_across_methods": {"eV": 0.22, "percent_of_their_mean": 14}, "zero-point_change_eV": -0.08, "rates": {"100 °C": {"prefactor_THz": 45.0, "log10_of_the_rate_per_second": {"r²SCAN": -6.3, "HSE06": -6.9, "DD-PBE0": -7.3, "HISS": -9.3, "HSE06, relaxed": -7.0}, "range_in_decades": 3.0, "H's_rate_over_D's": 1.2}, "250 °C": {"prefactor_THz": 32.0, "log10_of_the_rate_per_second": {"r²SCAN": -0.8, "HSE06": -1.2, "DD-PBE0": -1.4, "HISS": -2.9, "HSE06, relaxed": -1.2}, "range_in_decades": 2.1, "H's_rate_over_D's": 1.1}, "400 °C": {"prefactor_THz": 27.0, "log10_of_the_rate_per_second": {"r²SCAN": 2.3, "HSE06": 2.0, "DD-PBE0": 1.8, "HISS": 0.7, "HSE06, relaxed": 2.0}, "range_in_decades": 1.7, "H's_rate_over_D's": 1.1}}, "notes": ["At the end, relaxing in HSE06 led to another structure, with a move of 0.6 Å, so that has no value."]}]}], "note_on_the_runs": "A run of rough relaxations has up to four, with the time of all and the steps of the longest.", "run_times": ["rough r²SCAN relaxations of a search, in our DFT code, 8 runs (169 atoms): 324 to 574 s each on 8 vCPUs (AMD EPYC).", "rough r²SCAN bands, with their saddles and descents, in our DFT code, 19 runs (169 atoms): 161 to 2,234 s each on 8 vCPUs (AMD EPYC, Intel Xeon).", "r²SCAN saddle search and single point, in our DFT code, 4 runs (169 atoms): 317 to 850 s each on 8 vCPUs (AMD EPYC).", "single points in HSE06, DD-PBE0, HISS, with the search for lower states, in our DFT code, 6 runs (169 atoms): 39 to 103 s each on one H200.", "HSE06 saddle search and single point, in our DFT code, 3 runs (169 atoms): 28 to 33 s each on one H200.", "r²SCAN relaxation and single point, in our DFT code, 3 runs (169 atoms): 276 to 348 s each on 8 vCPUs (AMD EPYC).", "HSE06 relaxation and single point, in our DFT code, 3 runs (169 atoms): 24 to 32 s each on one H200.", "the whole cell's rough r²SCAN force constants, by finite differences, in our DFT code, 4 runs (169 atoms): 182 to 202 s each on one H200."]}